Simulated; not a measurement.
{"material": "Fd-3m ZnGa₂O₄(110) on Fm-3m LiH(100)", "family": "junctions of semiconductors and insulators", "design": {"substrate": "LiH", "film": "ZnGa2O4", "fit": 1}, "method": "One abrupt interface between two stoichiometric slabs in vacuum, at 0 K, with the film strained to the substrate. Indices are on the axes of each space group's standard setting. Each crystal was relaxed beforehand in r²SCAN+rVV10 in VASP. The learned potential PET-MAD ranked its faces and endings, and with D3 chose the arrangement, and but for magnetic metals and some other magnets set the film's thinning and inner displacements and each slab's far face, which DFT holds as they are. r²SCAN+rVV10 in our DFT code (PAW, 480 eV, dipole correction) relaxed up to 6 Å on each side of the interface, and the same atoms of each slab alone, for up to three pairs of endings. The values are those of the pair with the highest work of separation less the cost of its two cuts, which is the potential's less what the bare slabs gain in DFT. Band edges are those of the unstrained bulk crystals in HSE06, plus any spin–orbit shift from r²SCAN in VASP, lined up by the atoms' potentials in each slab's middle, and followed to the interface along any field there.", "check_against_measurements": {"summary": "The valence offsets were compared with published measurements on 103 pairs, whatever face was measured, and the conduction offsets on 40, many of them derived from measured gaps. They were 0.91 and 0.93 eV off (root mean square). Half of the valence offsets were within 0.38 eV, but 19 missed by over 1 eV, and the worst by 3.9 eV. Sorted afterwards, those with a face that is said to be made neutral by a partly filled plane, or with a warning of a field, did no better than predicting no change, and those with a gap of over 6 eV were about 1.2 eV off. The work and the dipole are unchecked. About a fifth of the library was added after this comparison: most of its magnets, ordered alloys and semimetals, every crystal of over 24 atoms, and those with Pr, Nd or a noble gas.", "properties": {"valence offset": {"bar": "missed, with a mean error in a change of 0.92 eV, against a bar of 0.35 and 1.76 for predicting no change", "least_change_taken_as_resolved": "0.95 eV"}, "conduction offset": {"bar": "missed, with a mean error in a change of 0.70 eV, against a bar of 0.35 and 1.42 for predicting no change", "least_change_taken_as_resolved": "0.95 eV"}}}, "known_limit": "Our DFT code often warns that a k-mesh, which is shifted off Γ, lacks the crystal's symmetry. For 107 bulk crystals with that warning, the HSE06 gaps were within 0.1 eV of VASP's. Its effect on the slabs is untested.", "warnings": ["Nothing tests how far the two crystals would react in time, or whether this interface could be grown. Other faces, endings or oxygen contents can give very different values."], "caution": "Some of these results are doubtful; see the notes after them.", "substrate": {"formula": "LiH", "space_group": "Fm-3m", "lattice_lengths_A": [3.991, 3.991, 3.991], "face": "(100)", "cells_in_the_ending": 1, "outer_planes_before_relaxing": "LiH, LiH at 2.0 Å", "on_the_relaxed_bare_face": "each element's outermost atom lies at a depth of 0.0 Å for H and 0.0 Å for Li", "hse06_gap_eV": 3.96, "r2scan_rvv10_gap_without_spin_orbit_coupling_eV": 3.59, "spin_orbit_coupling_included": false, "bare_ionisation_energy_eV": 5.19, "bare_electron_affinity_eV": 1.23}, "film": {"formula": "ZnGa2O4", "space_group": "Fd-3m", "lattice_lengths_A": [8.322, 8.322, 8.322], "face": "(110)", "cells_in_the_ending": 1, "outer_planes_before_relaxing": "GaO₂, Zn₂Ga₂O₄ at 1.6 Å, Ga₂O₄ at 3.1 Å (the cut goes through a plane of Ga₂O₄, and leaves it partly filled, with GaO₂)", "on_the_relaxed_bare_face": "each element's outermost atom lies at a depth of 0.0 Å for O, 0.4 Å for Ga and 1.4 Å for Zn", "note": "The lattice lengths are the unstrained crystal's, and the bare levels the strained film's.", "hse06_gap_eV": 4.42, "r2scan_rvv10_gap_without_spin_orbit_coupling_eV": 3.2, "spin_orbit_coupling_included": true, "bare_ionisation_energy_eV": 8.54, "bare_electron_affinity_eV": 4.12}, "fit": "1 cell of ZnGa₂O₄(110) on 6 of LiH(100), with [1-10] along [011], in 47.8 Å² and 206 atoms; the film is strained by +1.7% and −4.1% in the plane and +0.4% along its normal", "values": {"valence_offset_eV": -1.56, "conduction_offset_eV": -1.1, "work_of_separation_J_per_m2": 1.29, "shortest_distance_across_A": 1.63, "interface_dipole_eV": 1.79, "alignment": "staggered (type II), with the lower conduction edge in ZnGa₂O₄ and the higher valence edge in LiH"}, "standard_errors": {}, "definitions": {"valence_offset_eV": "The film's valence edge less the substrate's.", "conduction_offset_eV": "The film's conduction edge less the substrate's.", "work_of_separation_J_per_m2": "The energy to part the interface into two relaxed slabs, with the film still strained.", "shortest_distance_across_A": "The shortest distance between an atom of the substrate and one of the film.", "interface_dipole_eV": "How far joining raises the film's levels against the substrate's, from where a common vacuum level puts them."}, "search": ["the learned potential PET-MAD, with D3's dispersion, relaxed 32 placings, and has a work of separation of 1.43 J/m² for this one", "LiH ends, before relaxing and in one cell of its face, in LiH, LiH at 2.0 Å", "ZnGa₂O₄ ends, before relaxing and in one cell of its face, in GaO₂, Zn₂Ga₂O₄ at 1.6 Å, Ga₂O₄ at 3.1 Å (the cut goes through a plane of Ga₂O₄, and leaves it partly filled, with GaO₂)"], "other_endings": [], "bonding": "shortest distance across 1.63 Å (Ga–H, the film's atom first); contacts within 1.17 times their covalent radii and 0.7 Å of both atoms' shortest: Ga–H 4.2 per nm² at 1.63–1.68 Å, O–Li 10.5 per nm² at 1.85–2.13 Å", "structure": {"cell_A": [[5.644, 0.0, 0.0], [0.0, 8.466, 0.0], [0.0, 0.0, 51.84]], "symbols": "Li H Li H Li H Li H Li H Li H Li H Li H Li H Li H Li H Li H Li H Li H Li H Li H Li H Li H Li H Li H Li H Li H Li H Li H Li H Li H Li H Li H Li H Li H Li H Li H Li H Li H Li H Li H Li H Li H Li H Li H Li H Li H Li H Li H Li H Li H Li H Li H Li H Li H Li H Li H Li H Li H O Ga O Zn Zn Ga Ga O O O O O O Ga Ga O O Zn Zn Ga Ga O O O O O O Ga Ga O O Zn Zn Ga Ga O O O O O O Ga Ga O O Zn Zn Ga Ga O O O O O O Ga Ga O O Zn Zn Ga Ga O O O O O O Ga Ga O O Zn Zn Ga Ga O O O O O O Ga Ga O O Zn Zn Ga Ga O O O O O Ga O", "substrate_atoms": 108, "positions_from_the_learned_potential_A": [[5.64, 8.46, 6.75], [1.41, 1.41, 6.69], [1.41, 1.41, 8.67], [0.0, 0.0, 8.67], [2.82, 2.82, 10.65], [1.41, 1.41, 10.65], [1.41, 1.41, 12.65], [-0.0, 2.82, 12.65], [0.0, 0.0, 14.64], [1.41, 1.41, 14.64], [1.41, 1.41, 16.64], [2.82, -0.0, 16.64], [0.03, 0.02, 18.63], [1.42, 1.39, 18.59], [1.44, 1.51, 20.8], [0.04, 0.0, 20.69], [0.13, 8.17, 22.8], [1.78, 1.44, 22.68], [5.64, 2.82, 6.75], [1.41, 4.23, 6.69], [1.41, 4.23, 8.67], [0.0, 2.82, 8.67], [2.82, 5.64, 10.65], [1.41, 4.23, 10.65], [1.41, 4.23, 12.65], [-0.0, 5.64, 12.65], [-0.0, 2.82, 14.64], [1.41, 4.23, 14.64], [1.41, 4.23, 16.64], [2.82, 2.82, 16.64], [0.01, 2.8, 18.62], [1.41, 4.24, 18.57], [1.41, 4.19, 20.44], [0.01, 2.84, 20.53], [5.07, 5.06, 23.11], [2.06, 3.96, 24.51], [5.64, 5.64, 6.75], [1.41, 7.06, 6.69], [1.41, 7.06, 8.67], [0.0, 5.64, 8.67], [2.82, 8.47, 10.65], [1.41, 7.06, 10.65], [1.41, 7.06, 12.65], [-0.0, 8.47, 12.65], [-0.0, 5.64, 14.64], [1.41, 7.06, 14.64], [1.41, 7.06, 16.64], [2.82, 5.64, 16.64], [5.62, 5.63, 18.62], [1.4, 7.07, 18.61], [1.37, 7.03, 20.59], [0.02, 5.57, 20.61], [1.59, 6.84, 24.62], [1.52, 6.91, 22.69], [2.82, 8.46, 6.75], [4.23, 1.41, 6.69], [4.23, 1.41, 8.67], [2.82, 0.0, 8.67], [5.64, 2.82, 10.65], [4.23, 1.41, 10.65], [4.23, 1.41, 12.65], [2.82, 2.82, 12.65], [2.82, -0.0, 14.64], [4.23, 1.41, 14.64], [4.23, 1.41, 16.64], [5.64, -0.0, 16.64], [2.82, 0.02, 18.65], [4.25, 1.39, 18.6], [4.27, 1.48, 20.57], [2.89, 0.01, 20.64], [2.89, 8.45, 22.54], [4.44, 1.5, 22.92], [2.82, 2.82, 6.75], [4.23, 4.23, 6.69], [4.23, 4.23, 8.67], [2.82, 2.82, 8.67], [5.64, 5.64, 10.65], [4.23, 4.23, 10.65], [4.23, 4.23, 12.65], [2.82, 5.64, 12.65], [2.82, 2.82, 14.64], [4.23, 4.23, 14.64], [4.23, 4.23, 16.64], [5.64, 2.82, 16.64], [2.82, 2.8, 18.6], [4.22, 4.24, 18.58], [4.18, 4.18, 20.59], [2.81, 2.81, 20.44], [2.91, 2.93, 23.13], [3.61, 4.33, 22.28], [2.82, 5.64, 6.75], [4.23, 7.06, 6.69], [4.23, 7.06, 8.67], [2.82, 5.64, 8.67], [5.64, 8.47, 10.65], [4.23, 7.06, 10.65], [4.23, 7.06, 12.65], [2.82, 8.47, 12.65], [2.82, 5.64, 14.64], [4.23, 7.06, 14.64], [4.23, 7.06, 16.64], [5.64, 5.64, 16.64], [2.83, 5.66, 18.6], [4.25, 7.07, 18.62], [4.31, 7.06, 20.63], [2.75, 5.72, 20.49], [2.85, 5.83, 22.34], [4.22, 7.01, 22.59], [4.65, 0.17, 45.15], [4.65, 1.87, 44.74], [4.65, 3.77, 44.82], [4.65, 7.28, 43.8], [1.82, 1.0, 43.18], [3.35, 4.17, 43.4], [0.3, 4.17, 43.39], [0.37, 2.14, 43.41], [0.45, 6.0, 43.47], [3.28, 2.14, 43.41], [3.2, 6.0, 43.47], [4.64, 3.89, 42.0], [1.83, 4.15, 42.23], [1.82, 6.21, 42.17], [4.65, 1.93, 41.93], [4.65, 8.43, 41.91], [1.82, 8.14, 41.9], [1.82, 3.06, 40.55], [4.64, 5.14, 40.48], [0.4, 8.24, 40.54], [3.25, 8.24, 40.54], [3.1, 6.28, 40.55], [3.31, 1.8, 40.52], [0.54, 6.28, 40.55], [0.33, 1.8, 40.52], [1.82, 8.15, 39.18], [4.65, 8.4, 39.18], [4.65, 1.93, 39.07], [1.82, 6.16, 39.07], [1.82, 4.17, 38.95], [4.65, 3.92, 38.95], [4.65, 7.26, 37.59], [1.82, 0.83, 37.59], [3.24, 4.04, 37.59], [0.41, 4.04, 37.59], [0.31, 2.05, 37.59], [0.52, 6.04, 37.59], [3.34, 2.04, 37.59], [3.13, 6.04, 37.59], [4.65, 3.92, 36.23], [1.82, 4.17, 36.23], [1.82, 6.16, 36.11], [4.65, 1.93, 36.11], [4.65, 8.4, 36.0], [1.82, 8.15, 36.0], [1.82, 3.03, 34.64], [4.65, 5.06, 34.64], [0.41, 8.28, 34.64], [3.23, 8.28, 34.64], [3.13, 6.28, 34.64], [3.34, 1.81, 34.64], [0.52, 6.28, 34.64], [0.31, 1.81, 34.64], [1.82, 8.15, 33.28], [4.65, 8.4, 33.28], [4.65, 1.93, 33.16], [1.82, 6.16, 33.16], [1.82, 4.17, 33.04], [4.65, 3.92, 33.04], [4.65, 7.26, 31.68], [1.82, 0.83, 31.68], [3.24, 4.04, 31.68], [0.41, 4.04, 31.68], [0.31, 2.05, 31.68], [0.52, 6.04, 31.68], [3.34, 2.04, 31.68], [3.13, 6.04, 31.68], [4.65, 3.92, 30.32], [1.82, 4.17, 30.32], [1.82, 6.16, 30.21], [4.65, 1.93, 30.2], [4.65, 8.4, 30.09], [1.82, 8.15, 30.09], [1.82, 3.04, 28.74], [4.65, 5.07, 28.76], [0.42, 8.27, 28.75], [3.24, 8.27, 28.75], [3.14, 6.28, 28.72], [3.31, 1.8, 28.72], [0.54, 6.26, 28.71], [0.3, 1.83, 28.74], [1.83, 8.14, 27.37], [4.66, 8.41, 27.4], [4.61, 1.94, 27.29], [1.87, 6.17, 27.22], [1.92, 4.19, 27.11], [4.56, 3.92, 27.13], [4.74, 7.28, 25.82], [1.79, 0.81, 25.83], [3.3, 4.24, 25.66], [0.42, 4.09, 25.92], [0.45, 2.18, 25.97], [0.52, 5.95, 25.81], [3.46, 1.75, 25.63], [3.15, 6.17, 25.65], [4.81, 3.8, 24.44], [4.97, 1.71, 24.49], [0.26, 8.46, 24.62]], "relaxed_positions_A": [[5.64, 8.46, 6.75], [1.41, 1.41, 6.69], [1.41, 1.41, 8.67], [0.0, 0.0, 8.67], [2.82, 2.82, 10.65], [1.41, 1.41, 10.65], [1.41, 1.41, 12.65], [0.0, 2.82, 12.65], [0.0, 0.0, 14.64], [1.41, 1.41, 14.64], [1.41, 1.41, 16.64], [2.82, 0.0, 16.64], [0.02, 0.02, 18.64], [1.41, 1.39, 18.63], [1.43, 1.5, 20.87], [0.02, 0.01, 20.84], [0.16, 8.19, 22.96], [1.74, 1.44, 22.82], [5.64, 2.82, 6.75], [1.41, 4.23, 6.69], [1.41, 4.23, 8.67], [0.0, 2.82, 8.67], [2.82, 5.64, 10.65], [1.41, 4.23, 10.65], [1.41, 4.23, 12.65], [0.0, 5.64, 12.65], [0.0, 2.82, 14.64], [1.41, 4.23, 14.64], [1.41, 4.23, 16.64], [2.82, 2.82, 16.64], [0.0, 2.81, 18.64], [1.4, 4.24, 18.61], [1.39, 4.19, 20.51], [-0.01, 2.84, 20.62], [5.02, 5.04, 23.28], [2.08, 3.93, 24.77], [5.64, 5.64, 6.75], [1.41, 7.06, 6.69], [1.41, 7.06, 8.67], [0.0, 5.64, 8.67], [2.82, 8.47, 10.65], [1.41, 7.06, 10.65], [1.41, 7.06, 12.65], [0.0, 8.47, 12.65], [0.0, 5.64, 14.64], [1.41, 7.06, 14.64], [1.41, 7.06, 16.64], [2.82, 5.64, 16.64], [5.62, 5.63, 18.64], [1.4, 7.07, 18.67], [1.37, 7.03, 20.63], [0.01, 5.59, 20.68], [1.62, 6.78, 24.8], [1.53, 6.9, 22.87], [2.82, 8.46, 6.75], [4.23, 1.41, 6.69], [4.23, 1.41, 8.67], [2.82, 0.0, 8.67], [5.64, 2.82, 10.65], [4.23, 1.41, 10.65], [4.23, 1.41, 12.65], [2.82, 2.82, 12.65], [2.82, 0.0, 14.64], [4.23, 1.41, 14.64], [4.23, 1.41, 16.64], [5.64, 0.0, 16.64], [2.82, 0.01, 18.67], [4.25, 1.39, 18.65], [4.26, 1.47, 20.59], [2.87, 0.01, 20.75], [2.86, 8.43, 22.64], [4.41, 1.49, 23.19], [2.82, 2.82, 6.75], [4.23, 4.23, 6.69], [4.23, 4.23, 8.67], [2.82, 2.82, 8.67], [5.64, 5.64, 10.65], [4.23, 4.23, 10.65], [4.23, 4.23, 12.65], [2.82, 5.64, 12.65], [2.82, 2.82, 14.64], [4.23, 4.23, 14.64], [4.23, 4.23, 16.64], [5.64, 2.82, 16.64], [2.81, 2.81, 18.63], [4.22, 4.24, 18.62], [4.17, 4.17, 20.68], [2.81, 2.8, 20.52], [2.9, 2.88, 23.25], [3.57, 4.31, 22.44], [2.82, 5.64, 6.75], [4.23, 7.06, 6.69], [4.23, 7.06, 8.67], [2.82, 5.64, 8.67], [5.64, 8.47, 10.65], [4.23, 7.06, 10.65], [4.23, 7.06, 12.65], [2.82, 8.47, 12.65], [2.82, 5.64, 14.64], [4.23, 7.06, 14.64], [4.23, 7.06, 16.64], [5.64, 5.64, 16.64], [2.83, 5.66, 18.64], [4.24, 7.07, 18.67], [4.3, 7.06, 20.68], [2.76, 5.72, 20.58], [2.83, 5.84, 22.39], [4.2, 7.0, 22.75], [4.68, 0.15, 45.39], [4.68, 1.85, 44.97], [4.68, 3.75, 45.05], [4.68, 7.26, 44.04], [1.86, 0.99, 43.41], [3.38, 4.15, 43.63], [0.33, 4.15, 43.63], [0.4, 2.13, 43.64], [0.48, 5.99, 43.7], [3.32, 2.13, 43.65], [3.23, 5.99, 43.7], [4.68, 3.88, 42.23], [1.86, 4.13, 42.46], [1.86, 6.19, 42.4], [4.68, 1.91, 42.16], [4.68, 8.42, 42.15], [1.86, 8.13, 42.13], [1.86, 3.05, 40.78], [4.68, 5.12, 40.72], [0.43, 8.22, 40.77], [3.28, 8.22, 40.77], [3.14, 6.27, 40.79], [3.34, 1.79, 40.75], [0.57, 6.26, 40.79], [0.37, 1.79, 40.75], [1.86, 8.14, 39.42], [4.68, 8.39, 39.42], [4.68, 1.91, 39.3], [1.86, 6.14, 39.3], [1.86, 4.15, 39.18], [4.68, 3.9, 39.18], [4.68, 7.24, 37.82], [1.86, 0.81, 37.82], [3.27, 4.03, 37.82], [0.44, 4.03, 37.82], [0.34, 2.03, 37.82], [0.55, 6.03, 37.82], [3.37, 2.03, 37.82], [3.16, 6.03, 37.82], [4.68, 3.9, 36.46], [1.86, 4.15, 36.46], [1.86, 6.14, 36.35], [4.68, 1.91, 36.35], [4.68, 8.39, 36.23], [1.86, 8.13, 36.23], [1.86, 3.01, 34.87], [4.68, 5.05, 34.87], [0.45, 8.26, 34.87], [3.27, 8.26, 34.87], [3.16, 6.26, 34.87], [3.37, 1.79, 34.87], [0.55, 6.26, 34.87], [0.34, 1.79, 34.87], [1.86, 8.14, 33.51], [4.68, 8.39, 33.51], [4.68, 1.91, 33.39], [1.86, 6.14, 33.39], [1.86, 4.15, 33.28], [4.68, 3.9, 33.28], [4.68, 7.24, 31.92], [1.86, 0.81, 31.91], [3.27, 4.03, 31.91], [0.44, 4.03, 31.91], [0.34, 2.03, 31.92], [0.55, 6.03, 31.91], [3.37, 2.03, 31.92], [3.16, 6.03, 31.92], [4.68, 3.9, 30.55], [1.86, 4.15, 30.55], [1.86, 6.14, 30.44], [4.68, 1.91, 30.44], [4.68, 8.39, 30.32], [1.86, 8.13, 30.32], [1.85, 3.03, 28.95], [4.68, 5.05, 28.97], [0.45, 8.25, 28.97], [3.27, 8.25, 28.97], [3.17, 6.27, 28.96], [3.35, 1.79, 28.96], [0.57, 6.25, 28.96], [0.33, 1.81, 28.98], [1.86, 8.12, 27.61], [4.69, 8.39, 27.64], [4.63, 1.92, 27.51], [1.9, 6.15, 27.45], [1.94, 4.17, 27.34], [4.59, 3.9, 27.36], [4.78, 7.26, 26.03], [1.8, 0.79, 26.04], [3.32, 4.21, 25.87], [0.44, 4.07, 26.13], [0.46, 2.16, 26.19], [0.56, 5.93, 26.05], [3.48, 1.72, 25.88], [3.19, 6.15, 25.91], [4.83, 3.8, 24.67], [4.97, 1.69, 24.71], [0.29, 8.44, 24.85]], "largest_force_eV_per_A": 0.076}, "notes_on_the_results": {"warnings": ["ZnGa₂O₄'s bare levels, and so the dipole, are those of its partly filled plane, and may be far from a real surface's. So may the line-up, where the crystals hardly bond.", "The joined cell has rearranged, moving an atom of Li in LiH by 2.9 Å and an atom of O in ZnGa₂O₄ by 1.3 Å, and another search could end elsewhere.", "The crystals have begun to react or mix, and the values include that. These atoms have lost at least half of their shortest bonds to their own crystal, and are bonded to the other: 2 Li of LiH (from H to O) and 1 H of LiH (from Li to Ga)."]}, "run_times": ["structure search with the learned potential PET-MAD and D3 (206 atoms): 811 s on 16 vCPUs (AMD EPYC).", "r²SCAN+rVV10 potentials and edges of a bulk crystal in our DFT code, 2 runs (2 to 14 atoms): 4 to 5 s each on 16 vCPUs (AMD EPYC).", "HSE06 band edges of a bulk crystal in our DFT code, 2 runs (2 to 14 atoms): 6 to 18 s each on 16 vCPUs (Intel Xeon).", "r²SCAN+rVV10 relaxation of a slab in our DFT code, 3 runs (98 to 206 atoms): 24 to 1,215 s each on 16 vCPUs (AMD EPYC, Intel Xeon).", "r²SCAN+rVV10 single point of a slab in our DFT code, 3 runs (98 to 206 atoms): 22 to 315 s each on 16 vCPUs (AMD EPYC, Intel Xeon)."]}